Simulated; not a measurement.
{"property": "structure and energy of a dislocation's core", "host": "BP", "host_structure": "zinc-blende", "dislocation": "Frank partial of interstitial type", "burgers_vector": "1/3⟨111⟩, 2.62 Å long", "line": "⟨110⟩", "fault_plane": "{111}", "form": "B core: a bonding that a classical potential proposed; P core: 5/7 ring, with every atom fourfold (rings as seen along the line)", "series": "The Frank partial of interstitial type by host and by form, and the dislocations of BP.", "cell": "A periodic cell of 312 atoms, 6.4 Å long along the line, has two straight dislocations of opposite sign, joined by a ribbon of extrinsic stacking fault. Each lies 16 Å from the nearest other, and the cell was strained to cancel its mean stress, except along the line. The two cores are chemically unlike, and can carry opposite charges, which shifts each one's electrostatic potential.", "method": "Plane-wave PAW DFT, at 0 K, with no vibrations or spin–orbit coupling. Every run has a cutoff of 330 eV (the middle of its fade, and below the program's default for many elements) and Gaussian smearing of 0.01 eV. r²SCAN relaxed the structures, at its own lattice. The values in HSE06 and a dielectric-dependent r²SCAN hybrid (11.4% exact exchange, which is 1/ε∞ in r²SCAN) are single points on those. Each supercell's energy follows the DFT code's search for lower electronic states, magnetic ones included. Forces are under 0.005 eV/Å on a 1×1×2 k-mesh that is shifted by a quarter step. The final energies and bands are on Γ-centred meshes, of 1×1×6 in r²SCAN, and 1×1×4 in HSE06 and the dielectric-dependent r²SCAN hybrid.", "search": "Classical potentials, fitted to other crystals of this sort or to this one, relaxed 7854 starts from elasticity, some after heating. DFT relaxed 3 of their low or well-known forms. The learned potential PET-MAD then relaxed 320 random leaps from the lowest, and DFT relaxed 2 of its other forms. Only neutral, stoichiometric cells of this period were tried.", "definition": "Energies are for each Å of one dislocation, as the mean of the two. The excess is over the same atoms in the perfect crystal, and depends on this cell. The core's energy is that less the array's anisotropic elastic energy and the fault's, such that a lone dipole of width d along x has 2 E_core + 2 K ln(d/b) + γd. So it depends on the choice of b as the core's radius. The excess volume is the cell's over the crystal's for the same atoms, at the crystal's length along the line. Forms are compared by the core's energy, with r²SCAN's elastic and fault energies in every method.", "known_errors": "This kind of calculation missed its check against measurements. Only 4 of 11 HSE06 level depths were within a factor of 1.5 (median error 61%), and those of partials in CdTe, ZnSe and GaN, which charge each other in these cells, were 680–850% too deep. r²SCAN matched 9 of 11 imaged forms, no better than guessing, missing AlN's edge and GaN's mixed core. Two spacings in CdTe were 1% and 11% too wide. Energies and bond lengths are unchecked. For the lowest forms of 12 partials and Lomer dislocations, a cell with 1.8 times the atoms changed the core's energy by 0.005 eV/Å (2%) on average, and the array's HSE06 gap by 0.05 eV (5%). Split and metallic cores can change several times as much. In 19 random cases, twice as many leaps from another seed found a lower form twice, by up to 0.015 eV/Å (4%), and once missed the first search's, by 0.07 eV/Å (12%). In 58 tests of r²SCAN, PBEsol and RPBE on small cells, these settings gave forces within 0.5% of those at 600 eV with the default cores.", "doubts": ["Some of these results are doubtful; see the notes after them."], "excess_energy_eV_per_ang": {"r²SCAN": 2.221, "HSE06": 2.26, "dielectric-dependent r²SCAN hybrid": 2.29}, "agreement": "They span 0.069 eV/Å, or 3% of their mean size.", "in_r²SCAN": {"core_energy_eV_per_ang": 1.736, "elastic_energy_eV_per_ang": 0.462, "prefactor_K_eV_per_ang": 0.687, "fault_energy_mJ_per_m2": 45, "excess_volume_ang3_per_ang": 2.6, "crystal": {"lattice_ang": {"a": 4.536}, "stiffness_GPa": {"C11": 362, "C12": 73, "C44": 198}}}, "forms": {"energy_over_r²SCAN's_lowest_form_eV_per_ang": {"B core: a bonding that a classical potential proposed; P core: 5/7 ring, with every atom fourfold (rings as seen along the line)": {"r²SCAN": 0.0, "HSE06": 0.0, "dielectric-dependent r²SCAN hybrid": 0.0}, "5/7 ring, with every atom fourfold (rings as seen along the line)": {"r²SCAN": 0.03, "HSE06": 0.034, "dielectric-dependent r²SCAN hybrid": 0.034}}, "agreement": "No method puts another form more than 0.005 eV/Å below r²SCAN's lowest."}, "Kohn_Sham_levels": {"about": "In eV above the perfect crystal's valence edge, as the potential at the atoms farthest from the cores places it, and at the mesh's k-points. They include the shifts from the array's strain and its fault. Where has_gap is false, bands overlap or are partly filled. bands has up to four filled and four empty ones that reach into the gap (in a magnetic cell each is one spin's), each as its lowest and highest level, its filling, and at its end nearest mid-gap its shares within 2.3 bonds of the B core and the P core (where an even spread gives 0.11).", "r²SCAN": {"crystal's_gap": 1.42, "highest_filled_level": 0.95, "lowest_empty_level": 0.94, "has_gap": false}, "HSE06": {"crystal's_gap": 1.96, "highest_filled_level": 1.24, "lowest_empty_level": 1.46, "has_gap": true, "sum_of_the_moments'_sizes_muB": 0.44, "bands": [[-0.1, 0.13, 1.0, 0.12, 0.09], [-0.1, 0.13, 1.0, 0.12, 0.09], [0.45, 1.24, 1.0, 0.0, 0.87], [0.45, 1.24, 1.0, 0.0, 0.87], [1.46, 1.72, 0.0, 0.12, 0.14], [1.46, 1.72, 0.0, 0.12, 0.14], [1.67, 1.86, 0.0, 0.0, 0.85], [1.68, 1.86, 0.0, 0.0, 0.85]]}, "dielectric-dependent r²SCAN hybrid": {"crystal's_gap": 2.0, "highest_filled_level": 1.12, "lowest_empty_level": 1.49, "has_gap": true, "sum_of_the_moments'_sizes_muB": 0.5}}, "structure_in_r²SCAN": {"about": "z is along the line, and y normal to {111}. The atoms nearest to a core are given as element, x, y and z in Å from its middle, and Löwdin charge in e (less the cell's mean). Atoms count as bonded within 1.2 times the crystal's bond, and like ones that share no unlike neighbour within 1.22 times their covalent radii's sum and 1.4 bonds (1.5 if both lack a neighbour). A core is named after the element of most of its oddly bonded atoms.", "cell_ang": [[16.74, -16.99, 0.03], [16.96, 16.99, 0.03], [0.0, 0.0, 6.42]], "B core": {"period_ang": 6.42, "in_6.42_ang_of_line": {"rings_of_3_4_5_or_7_atoms": {"5": 3, "7": 6}, "atoms_without_their_four_usual_neighbours": {"B bonded to 1 B and 2 P": 2, "B bonded to 2 B and 2 P": 2}}, "shortest_and_longest_bonds_ang": {"B–P": [1.85, 2.22], "B–B": [1.63, 2.03]}, "least_and_greatest_bond_angle_deg": [82, 140], "least_and_greatest_Voronoi_volume_percent_over_the_crystal's": [-14.1, 15.9], "electron's_potential_energy_around_it_over_the_far_atoms'_eV": 0.01, "atoms": ["B 0.07 -0.34 3.54 -0.41", "B -0.04 -0.50 1.13 -0.30", "B 0.54 0.80 1.93 -0.48", "B 0.68 0.92 4.40 -0.28", "P -1.62 -0.95 4.44 0.56", "P -1.80 -1.04 1.34 0.61", "P 1.34 -1.70 0.28 0.60", "P 1.44 -1.73 3.43 0.67", "P 2.41 0.55 1.77 0.76", "P 2.42 0.54 4.93 0.73", "B -2.52 -0.16 6.14 -0.52", "B -2.63 -0.19 2.95 -0.54", "P 0.30 2.66 1.63 0.67", "B 2.35 -1.30 5.05 -0.69", "P 0.31 2.72 4.74 0.65", "B 2.42 -1.31 1.82 -0.69", "B -0.67 3.06 6.39 -0.58", "P -2.46 2.00 6.31 0.54", "P -2.49 2.03 3.10 0.51", "B -0.72 3.20 3.17 -0.60", "B 3.17 1.22 0.13 -0.72", "B -1.63 -3.05 4.68 -0.58", "B 3.26 1.21 3.32 -0.72", "B -1.70 -3.10 1.49 -0.59"]}, "P core": {"period_ang": 3.21, "in_6.42_ang_of_line": {"rings_of_3_4_5_or_7_atoms": {"5": 4, "7": 6}, "atoms_without_their_four_usual_neighbours": {"P bonded to 2 B and 2 P": 4}}, "shortest_and_longest_bonds_ang": {"B–P": [1.86, 2.24], "P–P": [2.16, 2.34]}, "least_and_greatest_bond_angle_deg": [80, 144], "least_and_greatest_Voronoi_volume_percent_over_the_crystal's": [-13.5, 18.3], "electron's_potential_energy_around_it_over_the_far_atoms'_eV": -0.06, "atoms": ["P -0.91 0.64 3.52 0.34", "P -0.91 0.64 0.32 0.34", "B 0.77 1.21 4.63 -0.63", "B 0.77 1.21 1.42 -0.63", "P 1.67 0.39 3.06 0.55", "P 1.67 0.39 6.27 0.56", "P -1.67 -0.73 1.80 0.45", "P -1.67 -0.74 5.00 0.45", "B 1.51 -1.84 6.38 -0.55", "B 1.51 -1.84 3.17 -0.55", "B -1.34 -2.59 1.61 -0.66", "B -1.34 -2.59 4.82 -0.66", "P -0.30 -2.97 0.01 0.60", "P -0.30 -2.97 3.22 0.60", "B -2.45 1.88 3.36 -0.69", "B -2.45 1.88 0.15 -0.69", "P 0.69 3.24 4.75 0.60", "P 0.69 3.24 1.54 0.60", "P 2.48 -2.47 1.57 0.59", "P 2.48 -2.47 4.78 0.59", "B -3.50 -0.40 1.72 -0.74", "B -3.50 -0.40 4.92 -0.74", "B 3.56 0.97 3.12 -0.63", "B 3.56 0.97 6.33 -0.63", "P -3.43 1.45 1.74 0.76", "P -3.43 1.45 4.95 0.76"]}}, "notes_on_the_results": {"doubts": ["In r²SCAN this cell has little or no gap, so its energy and structure may depend on the few k-points along the line, and a hybrid's gap or moments there can be false.", "The DFT code warned of unconfirmed_nonmagnetic_state in r²SCAN."]}, "run_times": ["r²SCAN relaxations of a clean dipole's atoms and cell, in the DFT code, 4 runs (312 atoms): 637 to 1,683 s each on 8 vCPUs (AMD EPYC).", "r²SCAN band edges of a clean dipole, in the DFT code, 2 runs (312 atoms): 35 to 41 s each on 16 vCPUs (AMD EPYC).", "r²SCAN band edges of a clean dipole, in the DFT code (312 atoms): 21 s on one H100.", "r²SCAN single point of a clean dipole, with a search for lower electronic states, in the DFT code (312 atoms): 630 s on 16 vCPUs (AMD EPYC).", "HSE06 single point of a clean dipole, with a search for lower electronic states, in the DFT code (312 atoms): 28 s on one H100.", "dielectric-dependent r²SCAN hybrid single point of a clean dipole, with a search for lower electronic states, in the DFT code (312 atoms): 84 s on one H200.", "r²SCAN relaxations of the stacking fault alone, in the DFT code (14 atoms): 24 s on 8 vCPUs (AMD EPYC).", "a search for other forms of the cores, with the learned potential PET-MAD, 2 runs (312 atoms): 479 to 576 s each on 16 vCPUs (AMD EPYC, Intel Xeon).", "r²SCAN single point of the perfect supercell, with a search for lower electronic states, in the DFT code (288 atoms): 88 s on 16 vCPUs (AMD EPYC).", "HSE06 single point of the perfect supercell, with a search for lower electronic states, in the DFT code (288 atoms): 17 s on one H200.", "dielectric-dependent r²SCAN hybrid single point of the perfect supercell, with a search for lower electronic states, in the DFT code (288 atoms): 36 s on one H100."]}